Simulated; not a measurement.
{"film": "amorphous In–Ga–Zn oxide (In:Ga:Zn = 2:2:1)", "defect": "one added F", "series": "Added F atoms in amorphous In–Ga–Zn oxide (In:Ga:Zn = 2:2:1), from site to site", "method": "Plane-wave PAW DFT in our DFT code, at the one k-point (¼, ¼, ¼) and at the film's own fixed lattice. r²SCAN found the structures, with the middle of a smooth cutoff at 330 eV in the searches and then at 540 eV. HSE06, DD-PBE0 and HISS are single points at those structures, at 510 eV. DD-PBE0 has 1/ε∞ = 0.278 of exact exchange, by the film's calculated ε∞, and HISS is a double range-separated hybrid. An even number of electrons was relaxed without spin, and then tested for a lower magnetic state in r²SCAN, but not in the hybrids. \"HSE06, relaxed\" is no single point, but has each structure converged again in HSE06. At each charge DFT relaxed starting structures about the site. Where a first round of those gave a form of the wanted sort, with an even number of electrons, a learned potential proposed more. The lowest form of that sort was taken, which needn't be the lowest in the cell. Where hops were searched, it then settled, step by step, into any lower minimum that it reaches with its charge kept, either over less than 0.2 eV or, if that minimum is no hop away, by a way no higher than its lowest hop. The film wasn't annealed about it. Only the ion F⁻ was searched, between the film's atoms or in the place of an O that it pushes out. The first starts lay within about 3.5 Å of the chosen O, and were followed wherever they relaxed to. A hop moves the defect by over 1.5 Å, or changes which anions are bonded to each other. It keeps its charge all the way, and in r²SCAN has a barrier back of at least 0.15 eV. Ways on which the charge leaves for a band weren't aimed at, and don't count. A move of under 2.5 Å counts only if the ion both loses a metal and gains one. Changing places with an O was hardly searched. A hop may only cross the void that it's in, and leaving that can take several times as much, so the lowest doesn't show how mobile it is. A hop's barrier is r²SCAN's highest saddle over the start, with no zero-point energy or correction for images. Where it has several, those within 0.1 eV of that one were tested too, and some lower ones, as where its prefactor is large. Its rate adds the waiting time over any of them that lengthens the wait by a quarter or more in some method. An untested one may still be the slowest. A rate is along that one way, and counts no time in any minimum but the start. A hop's end may fall further. A single hop may be undone, so these aren't the activation energies of diffusion. Climbing-image nudged elastic bands (NEBs) ran towards the likeliest neighbouring minima. A saddle was sought at each hump, and any that converged was relaxed down both sides, until saddles, or NEBs with no hump, joined the two ends, or a few rounds had run. The lowest hops found are given, with each sort of end in turn. Rates are from harmonic transition-state theory with quantum modes and no thermal expansion, times Skodje and Truhlar's tunnelling factor for a parabolic barrier. A prefactor is one saddle's rate divided by exp(−barrier/kT), so it includes the zero-point energy, which the barrier leaves out. Every method's rate has r²SCAN's prefactor, in which any other mode within 15 cm⁻¹ of zero counts as 15. The modes are the whole cell's, at the lower cutoff. Structures and charges are r²SCAN's. A way that was still unjoined after a few rounds of NEBs was dropped, unless those put it under every joined hop, in which case more were run. In, Ga and Zn count as bonded to O, F or N within 2.65, 2.35 and 2.5 Å, and to Cl within 0.35 more. Two anions are bonded within 2.1 Å, or 2.3 with Cl. A metal's count of O leaves out an added O₂. Its bond to O is broken or made if it passes that length by 0.15 Å on both sides.", "film's_making": "The film is modelled by 8 cubic, periodic and stoichiometric cells of 168 atoms, with no surface and no hydrogen of their own. A learned potential cooled each from a melt, at 10 K/ps from 1,900 to 700 K, at no pressure. r²SCAN relaxed the cells to zero pressure, though a cube keeps a shear stress of about 1 GPa, and aged them: it put a vacancy (neutral, and +2) or a proton at each O, or a hydride beside each metal atom, relaxed, undid that and relaxed again, and kept any form that was over 0.04 eV lower with no O–O or metal–metal bond. A wider search can still find lower ones. A sputtered or ALD film isn't made so, and its structure may differ.", "known_errors": "At 14 sites of seven such defects in two compositions, r²SCAN's search was repeated with about twice the starts and paths. Two, of F and Cl in an O's place, found lower starts and hadn't ended. Of the others' 14 lowest barriers, eight stayed within 0.05 eV, and six fell, by 3 to 23%, so a lower hop is often missed. Converged again in cells four times as large, in r²SCAN at the lower cutoff, 13 barriers moved by 0.06 eV (root mean square; 4% of their mean), and one of them by about 20%. Another, which moves 26 atoms, didn't converge there. At the same structures, 94 r²SCAN barriers, none of them O₂'s, differed in VASP by 0.05 eV (root mean square; 4% of their mean), and the oxide ion's by 9%. Against the RPA at the same structures, 131 barriers of F, Cl, N₂ and the oxide ion differed by 8% in r²SCAN, 4% in HSE06, 5% in DD-PBE0 and 14% in HISS (root mean squares, over their mean of 1.3 eV). These defects' prefactors weren't tested, and nor was the harmonic approximation.", "lab_check": "We know of no measured barrier or rate that is surely this defect's, so these values are unchecked.", "cell": {"atoms": "In28 Ga28 Zn14 O98", "side_Å": 12.98, "film's_density_g/cm³": 5.88}, "site": "cell 8, site 164, an O that was chosen at random, apart from its cell's others", "charges": [{"charge": "−1", "start": {"it_is": "a fluoride ion", "its_anions": [{"atom": "F", "its_metals_(and_how_many_O_each_has)": "In at 2.13 Å (4 O), In at 2.16 Å (6 O)", "Bader_charge_e": -0.79}]}, "search": "21 relaxations at neighbouring places, 25 NEBs and 39 saddles, some of which may be the same", "hops": [{"hop": "F moves to another place", "its_move_Å": 2.37, "its_metals": {"kept": "In", "lost": "In", "gained": "Ga"}, "saddles_on_the_way": 2, "film's_change": {"furthest_move": "F by 2.37 Å", "move_over_0.5_Å": "1 F and 3 O", "bonds_broken": "1 Ga–O and 1 Zn–O", "bonds_made": "1 In–O and 1 Zn–O"}, "saddle": {"its_unstable_mode_moves_most": "F", "its_anions": [{"atom": "F", "its_metals_(and_how_many_O_each_has)": "In at 2.05 Å (5 O), Zn at 2.36 Å (4 O)", "Bader_charge_e": -0.8}], "atoms_within_3.5_Å_of_the_moving_F_xyz": "F 0.00 0.00 0.00; In 0.47 1.96 -0.37; Zn 2.05 -1.04 -0.54; O -1.17 -1.85 1.41; Zn -0.64 -2.51 -0.35; O 0.74 -1.90 -1.69; O 2.38 0.94 -0.87; O 1.92 -1.43 1.37; O -1.67 1.99 -1.03; O -0.73 2.31 1.45; Ga 0.38 -1.56 2.37; Ga -2.15 0.75 -2.28; Ga -2.36 2.21 0.68; Ga -2.69 -0.94 1.86; Ga 0.61 -0.91 -3.23; O -3.18 0.61 1.06; O -0.73 0.36 -3.39; O 1.88 2.70 1.20", "imaginary_wavenumber_cm⁻¹": 78}, "end": {"it_is": "a fluoride ion", "its_anions": [{"atom": "F", "its_metals_(and_how_many_O_each_has)": "Ga at 2.07 Å (4 O), In at 2.18 Å (5 O)", "Bader_charge_e": -0.8}]}, "end_over_the_start_eV": {"r²SCAN": 0.39, "HSE06": 0.34, "DD-PBE0": 0.34, "HISS": 0.34, "HSE06, relaxed": 0.34}, "barrier_eV": {"r²SCAN": 0.63, "HSE06": 0.57, "DD-PBE0": 0.56, "HISS": 0.52, "HSE06, relaxed": 0.57}, "barrier's_range_across_methods": {"eV": 0.11, "percent_of_their_mean": 20}, "zero-point_change_eV": 0.01, "rates": {"100 °C": {"prefactor_THz": 3.3, "log10_of_the_rate_per_second": {"r²SCAN": 4.1, "HSE06": 4.8, "DD-PBE0": 5.0, "HISS": 5.6, "HSE06, relaxed": 4.9}, "range_in_decades": 1.5}, "250 °C": {"prefactor_THz": 3.6, "log10_of_the_rate_per_second": {"r²SCAN": 6.5, "HSE06": 7.1, "DD-PBE0": 7.2, "HISS": 7.6, "HSE06, relaxed": 7.1}, "range_in_decades": 1.1}, "400 °C": {"prefactor_THz": 3.8, "log10_of_the_rate_per_second": {"r²SCAN": 7.9, "HSE06": 8.3, "DD-PBE0": 8.4, "HISS": 8.7, "HSE06, relaxed": 8.3}, "range_in_decades": 0.8}}}, {"hop": "F changes places with an O", "its_move_Å": 3.29, "its_metals": {"kept": "In", "lost": "In", "gained": "Ga2"}, "saddles_on_the_way": 1, "film's_change": {"furthest_move": "F by 3.29 Å", "move_over_0.5_Å": "1 F and 1 O", "bonds_broken": "1 Ga–O", "bonds_made": "1 In–O"}, "saddle": {"its_unstable_mode_moves_most": "F", "its_anions": [{"atom": "F", "its_metals_(and_how_many_O_each_has)": "Ga at 2.13 Å (4 O), In at 2.17 Å (5 O), Ga at 2.25 Å (4 O)", "Bader_charge_e": -0.8}], "atoms_within_3.5_Å_of_the_moving_F_xyz": "F 0.00 0.00 0.00; Ga -0.88 1.15 -1.56; In 1.72 1.21 0.53; Ga -1.34 -1.75 -0.46; O -2.02 -0.30 -1.33; O 0.73 1.99 -1.21; O 1.71 -1.33 1.48; O -1.44 -1.85 1.37; O 0.23 -2.55 -1.03; O 0.85 1.49 2.39; Ga 1.70 -2.51 0.08; O -0.07 0.47 -3.18", "imaginary_wavenumber_cm⁻¹": 58}, "end": {"it_is": "a fluoride ion", "its_anions": [{"atom": "F", "its_metals_(and_how_many_O_each_has)": "Ga at 2.07 Å (4 O), Ga at 2.14 Å (4 O), In at 2.39 Å (6 O)", "Bader_charge_e": -0.82}]}, "end_over_the_start_eV": {"r²SCAN": 0.23, "HSE06": 0.21, "DD-PBE0": 0.22, "HISS": 0.22, "HSE06, relaxed": 0.2}, "barrier_eV": {"r²SCAN": 1.28, "HSE06": 1.22, "DD-PBE0": 1.22, "HISS": 1.25, "HSE06, relaxed": 1.22}, "barrier's_range_across_methods": {"eV": 0.07, "percent_of_their_mean": 5}, "zero-point_change_eV": 0.01, "rates": {"100 °C": {"prefactor_THz": 3.2, "log10_of_the_rate_per_second": {"r²SCAN": -4.8, "HSE06": -4.0, "DD-PBE0": -4.0, "HISS": -4.4, "HSE06, relaxed": -4.0}, "range_in_decades": 0.9}, "250 °C": {"prefactor_THz": 3.6, "log10_of_the_rate_per_second": {"r²SCAN": 0.2, "HSE06": 0.8, "DD-PBE0": 0.8, "HISS": 0.5, "HSE06, relaxed": 0.8}, "range_in_decades": 0.6}, "400 °C": {"prefactor_THz": 3.8, "log10_of_the_rate_per_second": {"r²SCAN": 3.0, "HSE06": 3.4, "DD-PBE0": 3.4, "HISS": 3.2, "HSE06, relaxed": 3.5}, "range_in_decades": 0.5}}}], "barriers_of_the_other_hops_that_were_found,_in_r²SCAN_at_the_lower_cutoff_eV": [1.32, 1.89, 2.54, 2.58]}], "note_on_the_runs": "A run of rough relaxations has up to four, with the time of all and the steps of the longest.", "run_times": ["rough r²SCAN relaxations of a search, in our DFT code, 6 runs (169 atoms): 188 to 868 s each on 4 vCPUs (AMD EPYC).", "rough r²SCAN bands, with their saddles and descents, in our DFT code, 25 runs (169 atoms): 624 to 5,138 s each on 4 vCPUs (AMD EPYC, Intel Xeon).", "r²SCAN saddle search and single point, in our DFT code, 2 runs (169 atoms): 403 to 417 s each on 8 vCPUs (Intel Xeon).", "single points in HSE06, DD-PBE0, HISS, with the search for lower states, in our DFT code, 2 runs (169 atoms): 924 to 930 s each on 16 vCPUs (AMD EPYC).", "HSE06 saddle search and single point, in our DFT code, 2 runs (169 atoms): 1,280 to 1,441 s each on 16 vCPUs (Intel Xeon).", "r²SCAN relaxation and single point, in our DFT code, 2 runs (169 atoms): 222 to 339 s each on 8 vCPUs (AMD EPYC, Intel Xeon).", "single points in HSE06, DD-PBE0, HISS, with the search for lower states, in our DFT code, 2 runs (169 atoms): 45 to 65 s each on one H100.", "HSE06 relaxation and single point, in our DFT code, 2 runs (169 atoms): 24 to 33 s each on one H100.", "the whole cell's rough r²SCAN force constants, by finite differences, in our DFT code, 3 runs (169 atoms): 210 to 225 s each on one H100."]}